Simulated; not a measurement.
{"series": "The slip by [1 0 0] on (0 0 1) in rutile-type crystals", "what_changes": "the crystal", "about": "These values are gathered from the members' own records, and the series may have further members that aren't given here. A pair of members is compared in the methods that have both. The methods disagree on it if two put it in opposite orders, each by more than any stated margin, and it's otherwise too close to tell if one is within that margin. Signs are counted likewise. A percentage is null where the mean size is within the margin. Agreement between methods doesn't show that they're right.", "quantities": [{"quantity": "the highest energy on the straight path, in mJ/m²", "methods_and_checks": ["r²SCAN relaxed a member in the DFT code, with plane waves and PAW, and any other functional is a single point on that structure, scaled to its own volume but for HSE06 and TASK. The energy of slip hasn't been checked against measurements."], "members": [{"member": "TiO2", "note": "Bonds far from the fault changed by up to 0.09 Å (5%), so the crystal is soft or unstable, and the energy depends on the cell's height. On the straight path the crystal came apart at 0.44 and 0.50 of the vector, so the energy there is that of two constrained faces, and no barrier to slip.", "r2SCAN": 3381.0, "HSE06": 3252.0, "PBEsol": 3175.0, "LDA": 3736.0}, {"member": "GeO2", "note": "On the straight path the crystal came apart at 0.44 and 0.50 of the vector, so the energy there is that of two constrained faces, and no barrier to slip. On the free path the crystal came apart at 0.38, 0.44, 0.50, 0.56 and 0.62 of the vector, so the energy there is that of two constrained faces, and no barrier to slip.", "r2SCAN": 5354.0, "HSE06": 5364.0, "PBEsol": 5035.0, "LDA": 5519.0}, {"member": "SnO2", "note": "On the free path the crystal came apart at 0.50 of the vector, so the energy there is that of two constrained faces, and no barrier to slip.", "r2SCAN": 4561.0, "HSE06": 4584.0, "PBEsol": 4202.0, "LDA": 4546.0}], "agreement": {"margin": 5.0, "all methods": {"on_each_member's_sign": {"agree": 3, "disagree": 0}, "on_each_pair's_order": {"agree": 3, "disagree": 0}}, "HSE06 against r2SCAN": {"on_each_member's_sign": {"agree": 3, "disagree": 0}, "on_each_pair's_order": {"agree": 3, "disagree": 0}, "mean_difference": -32.0, "mean_absolute_difference_as_percent_of_the_mean_size": 1.2, "mean_absolute_difference_in_changes_between_members_as_percent_of_their_mean_size": 7.7}, "PBEsol against r2SCAN": {"on_each_member's_sign": {"agree": 3, "disagree": 0}, "on_each_pair's_order": {"agree": 3, "disagree": 0}, "mean_difference": -295.0, "mean_absolute_difference_as_percent_of_the_mean_size": 6.6, "mean_absolute_difference_in_changes_between_members_as_percent_of_their_mean_size": 7.8}, "LDA against r2SCAN": {"on_each_member's_sign": {"agree": 3, "disagree": 0}, "on_each_pair's_order": {"agree": 3, "disagree": 0}, "mean_difference": 168.0, "mean_absolute_difference_as_percent_of_the_mean_size": 4.0, "mean_absolute_difference_in_changes_between_members_as_percent_of_their_mean_size": 18.8}}}, {"quantity": "the highest energy on the path that relaxes sideways, in mJ/m²", "methods_and_checks": ["r²SCAN relaxed a member in the DFT code, with plane waves and PAW, and any other functional is a single point on that structure, scaled to its own volume but for HSE06 and TASK. The energy of slip hasn't been checked against measurements."], "members": [{"member": "GeO2", "note": "On the straight path the crystal came apart at 0.44 and 0.50 of the vector, so the energy there is that of two constrained faces, and no barrier to slip. On the free path the crystal came apart at 0.38, 0.44, 0.50, 0.56 and 0.62 of the vector, so the energy there is that of two constrained faces, and no barrier to slip.", "r2SCAN": 4774.0, "HSE06": 4649.0, "PBEsol": 4541.0, "LDA": 5042.0}, {"member": "SnO2", "note": "On the free path the crystal came apart at 0.50 of the vector, so the energy there is that of two constrained faces, and no barrier to slip.", "r2SCAN": 4309.0, "HSE06": 4214.0, "PBEsol": 4007.0, "LDA": 4381.0}], "agreement": {"margin": 5.0, "all methods": {"on_each_member's_sign": {"agree": 2, "disagree": 0}, "on_each_pair's_order": {"agree": 1, "disagree": 0}}, "HSE06 against r2SCAN": {"on_each_member's_sign": {"agree": 2, "disagree": 0}, "on_each_pair's_order": {"agree": 1, "disagree": 0}, "mean_difference": -110.0, "mean_absolute_difference_as_percent_of_the_mean_size": 2.4, "mean_absolute_difference_in_changes_between_members_as_percent_of_their_mean_size": 6.5}, "PBEsol against r2SCAN": {"on_each_member's_sign": {"agree": 2, "disagree": 0}, "on_each_pair's_order": {"agree": 1, "disagree": 0}, "mean_difference": -268.0, "mean_absolute_difference_as_percent_of_the_mean_size": 5.9, "mean_absolute_difference_in_changes_between_members_as_percent_of_their_mean_size": 14.8}, "LDA against r2SCAN": {"on_each_member's_sign": {"agree": 2, "disagree": 0}, "on_each_pair's_order": {"agree": 1, "disagree": 0}, "mean_difference": 170.0, "mean_absolute_difference_as_percent_of_the_mean_size": 3.7, "mean_absolute_difference_in_changes_between_members_as_percent_of_their_mean_size": 42.2}}}]}